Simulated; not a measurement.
{"formula": "HfPN3", "space_group": "C2/c", "property": "lattice thermal conductivity", "of": {"temperature_K": 600}, "method": {"name": "the phonons' Boltzmann equation with three-phonon, four-phonon and isotope scattering, and wave-like tunnelling between branches, on forces from r²SCAN", "program": "The DFT code, phono3py 4.13 and FourPhonon 1.3, with our own scripts for the force constants", "known_error": "In our test of r²SCAN near 300 K on 44 crystals that are bonded in three dimensions, it lay typically 13% above single crystals' measured values and 50% above polycrystals', and one in ten was off by a factor of 2."}, "notes": ["The crystal is taken as perfectly ordered, and any mixing of its elements on one kind of site, as in a solid solution, would usually lower the conductivity, and greatly if their masses differ widely.", "The conductivity is a mean over directions, for the perfect lattice as it is at 0 K, whether or not that survives to this temperature.", "The force constants were fitted to the forces in 70 randomly displaced supercells, with Born charges found by perturbation theory with r²SCAN.", "The strongest bonds set the cubic forces' share, which says little of a loosely held atom.", "The carriers' medians are weighted by the heat that each mode carries, and that of the free path needn't be the product of the other two. These medians follow whichever modes still carry the heat, so more scattering can raise them.", "Branches are counted from the lowest at each wavevector.", "The phonons' mesh has 350 wavevectors, and a listed mode's share of the heat is that of all its equivalent wavevectors together. The modes nearest Γ also stand for the longer waves that the mesh misses, so their shares, and those of the lowest frequencies, depend on the mesh.", "Tunnelling between branches is in the conductivity, and is left out of the shares of the heat and of the medians.", "An element's sites are numbered in the order in which the structure lists them.", "Wavevectors q are in the reciprocal axes of the conventional cell.", "The values leave out spin–orbit coupling.", "The remaining notes are on the crystal's structure and ground state.", "The gap in r²SCAN is typically 20 to 30% too narrow, by our tests."], "caution": "The crystal's structure or ground state is in some doubt; see the notes after the results.", "structure": {"cell": {"a": 9.774, "b": 8.764, "c": 5.234, "beta": 105.22}, "sites": [["Hf", "4e", 0, 0.1021, 0.25], ["Hf", "4e", 0, 0.6748, 0.25], ["P", "8f", 0.2095, 0.4068, 0.2553], ["N", "8f", 0.1202, 0.1048, 0.6546], ["N", "8f", 0.1282, 0.2561, 0.1327], ["N", "8f", 0.1428, 0.4677, 0.5044]], "relaxed_in": "r²SCAN", "starting_structure": "a guess, made by putting other elements into another crystal's structure, and relaxing or resizing it with learned potentials"}, "values": {"conductivity_W_per_m_K": 4.4, "conductivity_by_axis_W_per_m_K": {"a": 3.8, "b": 3.3, "c": 5.8}, "principal_conductivities_W_per_m_K": [3.3, 3.8, 6.0], "isotopically_pure_conductivity_W_per_m_K": 4.4, "conductivity_in_100_nm_grains_W_per_m_K": 3.4, "conductivity_by_axis_within_one_100_nm_grain_W_per_m_K": {"a": 2.7, "b": 2.4, "c": 5.2}, "frequency_below_which_heat_is_carried_in_100_nm_grains_cm-1": {"50%": 115, "90%": 588}, "percent_of_heat_by_the_lowest_three_branches_in_100_nm_grains": 40, "lattice_thermal_diffusivity_mm2_per_s": 1.3, "isochoric_heat_capacity_MJ_per_m3_K": 3.29, "heat_carriers": {"median_free_path_nm": 13, "median_speed_km_per_s": 3.4, "median_lifetime_ps": 4.4, "percent_of_heat_capacity_that_carries_half_the_heat": 0.71}, "frequency_below_which_heat_is_carried_cm-1": {"50%": 72, "90%": 486}, "percent_of_heat_by_frequency_cm-1": {"0 to 100": 58, "100 to 200": 16, "200 to 300": 9, "300 to 400": 5, "400 to 500": 3, "500 to 600": 3, "600 to 700": 3, "over 700": 5}, "percent_of_heat_by_branch": {"1": 17, "2": 17, "3": 19, "4": 2, "5": 1, "6": 6, "7 to 60": 37}, "modes_that_carry_the_most_heat": [{"branch": 3, "at": "q = (1/5, 0, 0)", "equivalent_wavevectors": 2, "frequency_cm-1": 52, "speed_km_per_s": 7.1, "lifetime_ps": 36, "percent_of_heat": 8.3}, {"branch": 3, "at": "q = (0, 1/5, 0)", "equivalent_wavevectors": 2, "frequency_cm-1": 48, "speed_km_per_s": 6.1, "lifetime_ps": 23, "percent_of_heat": 4.5}, {"branch": 1, "at": "q = (1/5, 1/5, 0)", "equivalent_wavevectors": 4, "frequency_cm-1": 41, "speed_km_per_s": 3.7, "lifetime_ps": 30, "percent_of_heat": 3.6}, {"branch": 3, "at": "q = (1/5, 1/5, 0)", "equivalent_wavevectors": 4, "frequency_cm-1": 68, "speed_km_per_s": 5.7, "lifetime_ps": 8.7, "percent_of_heat": 2.5}, {"branch": 2, "at": "q = (0, 1/5, 0)", "equivalent_wavevectors": 2, "frequency_cm-1": 34, "speed_km_per_s": 4.3, "lifetime_ps": 24, "percent_of_heat": 2.3}, {"branch": 2, "at": "q = (1/5, 0, 0)", "equivalent_wavevectors": 2, "frequency_cm-1": 29, "speed_km_per_s": 4.5, "lifetime_ps": 23, "percent_of_heat": 2.1}, {"branch": 1, "at": "q = (1/5, 0, −1/7)", "equivalent_wavevectors": 2, "frequency_cm-1": 42, "speed_km_per_s": 3.8, "lifetime_ps": 22, "percent_of_heat": 2.0}, {"branch": 2, "at": "q = (0, 0, 1/7)", "equivalent_wavevectors": 2, "frequency_cm-1": 41, "speed_km_per_s": 4.0, "lifetime_ps": 18, "percent_of_heat": 1.9}], "heat_capacity_weighted_anharmonic_linewidth_percent_of_frequency": 2.7, "cubic_forces_at_classical_thermal_displacements_percent_of_harmonic": 17, "four_phonon_percent_of_heat_carrying_phonons_scattering": 15, "tunnelling_percent_of_conductivity": 16}, "ground_state": {"method": "r²SCAN", "program": "dft", "energy_above_hull_meV_per_atom": 0, "magnetic_order": "none"}, "notes_on_the_results": {"notes": ["The direction of the lowest principal value lies along b.", "The conductivity would be 17% higher without four-phonon scattering, and unchanged in the relaxation-time approximation.", "Our own correction for the longest sound waves, which phono3py's mesh samples poorly, gives 13% of the conductivity.", "The grains' walls are taken to scatter every phonon. The conductivity in grains includes 0.70 W/(m K) of tunnelling, which was calculated again with the walls' scattering added to the modes' widths. The values by axis within one grain include tunnelling.", "Tunnelling isn't calculated again for the mean values without four-phonon scattering and with one isotope of each element, but is held at 0.70 W/(m K).", "By the fitted force constants, the lowest optical mode at Γ is 79 cm⁻¹, moving the atoms mostly along a, with 97% of its kinetic energy on Hf (69% on Hf2 and 28% on Hf1); and the lowest mode of the waves that double the cell, at q = (1/2, 1/2, 0), is 74 cm⁻¹, with 96% of its kinetic energy on Hf (73% on Hf2 and 23% on Hf1). A mode can be low because its atoms are heavy, so these shares needn't show which atom is held most loosely.", "A separate calculation of its harmonic spectrum, by frozen waves, found no imaginary mode at its own wavevectors.", "The remaining notes are on the crystal's structure and ground state.", "Started from a learned potential's guess instead, DFT relaxes the crystal into another form, with space group C2/c and 11.52 Å³ per atom, which is 8 meV per atom lower, and which the energy above the hull doesn't count."]}, "run_times": {"this_property": ["Drawing of randomly displaced supercells: 3 s on 4 vCPUs (AMD EPYC).", "r²SCAN single point, 68 runs: from 5 s (60 atoms, 2×2×2 k-mesh) to 35 s (100 atoms, 2×2×2 k-mesh) on 16 vCPUs, summing to 18 min.", "r²SCAN single point, 6 runs: from 18 s (60 atoms, 6 k-points) to 27 s (100 atoms, 2 k-points) on 4 vCPUs (AMD EPYC), summing to 2.1 min.", "r²SCAN DFPT permittivity and Born charges with their ground state (20 atoms, 48 k-points, further k-points of its own for the field's response): 21 s on 16 vCPUs (AMD EPYC).", "phono3py and FourPhonon, phonon Boltzmann transport with three-phonon scattering and randomly sampled four-phonon processes, after a fit of force constants to given forces (20 atoms, 350 three-phonon q-points): 5.0 min on 16 vCPUs (Intel Xeon).", "Together these used 6.3 vCPU-hours."]}}